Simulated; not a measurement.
{"title": "Ordered monolayers of R–PO(OH)₂ (R = octadecyl) on bare β-Ga₂O₃(010), rebuilt into ridges", "method": "Plane-wave PAW DFT in VASP 6.6.1, at 0 K with no vibrations. rev-vdW-DF2 relaxed the structures, and r²SCAN+rVV10, optB88-vdW and BEEF-vdW are single points on those. The three vdW-DFs use VASP's recommended PAW datasets at 500 eV, and r²SCAN+rVV10 harder ones at 600 eV. The single points have real-space projectors, a dipole correction and on a metal a finer mesh of k-points than the relaxations. Smearing is Gaussian, of 0.15 eV on a metal and otherwise 0.03, and energies are extrapolated to none. At each density, rigid molecules with extended chains were packed from random starts, the learned potential PET-MAD-S with D3 relaxed and varied the best of those, and DFT relaxed the lowest few. The free molecule is the lowest of up to four conformers, with its chain extended. A second search on the potential began from the lowest arrangements of the heads and their protons that it had found with ethyl tails. Where a layer seemed to lie too high it had a further start, which was built from a like layer with another tail or on a like face, or came from a longer search on the potential.", "known_errors": "This kind of calculation missed our marks against measured monolayers, each of which was compared at its measured density, or else at the one with the lowest energy per molecule. For 33 layers the change of work function was off by 0.5 to 0.6 eV (69 to 87%, by the functional), mostly too negative, which is about as poor as guessing one value. Only 8 of those were measured from a clean face, and there rev-vdW-DF2 was off by 0.4 eV (56%). The tilts of 22 were off by 23° (109%), mostly too large. The thicknesses of 13 were off by 18%, and the densities of 18 by 19%, both mostly too small. The energies are unchecked. A second, harder search of 55 random layers found a packing over 0.1 eV lower for 3 of them, by up to 0.3 eV (16%). It moved their changes of work function, which depend strongly on the packing, by about 0.14 eV (12%) on average, and by up to 1.6 eV. Finer k-points moved 16 layers' energies by at most 0.02 eV (0.3% on average). The layer is a perfect crystal with at most three molecules in its cell, on a perfect face. So small a cell can space the heads unevenly, which overstates a layer's crowding. A real layer has disordered chains, domains and pinholes, and may rebuild the face, as thiolates do on Cu, Ag and Au by binding adatoms. The search started from the stated form of the head, with acidic protons free to move, so another form may be lower. No barrier to forming the layer, or to its falling apart, was calculated. The energies leave out the entropy that a gas loses on binding, and any solvent, so they don't by themselves say which density forms. ", "face": {"name": "bare β-Ga₂O₃(010), rebuilt into ridges", "made": "The slab was cut from the bulk crystal, with 6 planes, of which the lowest 2 are held. Its back is bare and relaxed. A wide search with a learned potential then found this form, in which a quarter of the top plane's Ga, each with two O, have moved on top of the rest, in rows, so that no Ga on that side has only three O. In rev-vdW-DF2, in our DFT code and a larger cell, it's 0.9 eV per nm² lower than the relaxed cut. It keeps the lattice constants of r²SCAN+rVV10, and was relaxed again in each layer's own cell.", "caveat": "A layer may bind the face as it was cut so much more strongly as to undo this form, which the search didn't try."}, "molecule": {"formula": "C₁₈H₃₉O₃P", "smiles": "OP(=O)(O)CCCCCCCCCCCCCCCCCC", "R": "octadecyl"}, "equation": "R–PO(OH)₂ → RPO₃H* + H*", "notation": "* marks what is on the face, and a negative energy is downhill from the clean face and the gas. The H* is on one of the face's anions. A tilt is from the face's normal, and the thickness runs from the clean face's highest atom to each molecule's highest, both other than H, and is averaged over the cell's molecules. The change of work function is that of the vacuum level over the face, against that under the slab. It leaves out band bending.", "layers": [{"molecules_per_nm²": 4.37, "area_per_molecule_Å²": 22.9, "molecules_in_the_cell": 3, "k_points": "2×3", "energy_of_the_equation_per_molecule_eV": {"rev-vdW-DF2": -4.26, "r²SCAN+rVV10": -4.66, "optB88-vdW": -5.03, "BEEF-vdW": -3.49}, "energy_per_area_in_rev-vdW-DF2_eV_per_nm²": -18.6, "change_of_work_function_eV": {"rev-vdW-DF2": -2.41, "r²SCAN+rVV10": -2.43, "optB88-vdW": -2.41, "BEEF-vdW": -2.36}, "tilt_of_each_tail_degrees": [36, 35, 36], "thickness_Å": 19.9, "gauche_bonds_within_the_cell's_tails": 0, "each_molecule's_bonds_to_the_face_Å": ["O–Ga 1.85, O–Ga 2.00, O–Ga 2.00", "O–Ga 1.83, O–Ga 1.88, O–Ga 2.02", "O–Ga 1.90, O–Ga 1.95, O–Ga 1.99"], "packings_relaxed_with_the_potential": 480, "DFT's_other_packings_above_it_eV_per_molecule": [0.11, 0.15, 0.16], "notes_on_the_results": {"doubts": ["Protons moved as it relaxed. In each cell the molecules have given 6 to the face, where by the equation they give 3. The values are of the relaxed structure.", "Protons have made water of 1 of the face's own O in each cell, which stays in the layer.", "One of the face's O has moved by 3.1 Å under the layer, and the values include that change of the face."]}}, {"molecules_per_nm²": 2.91, "area_per_molecule_Å²": 34.4, "molecules_in_the_cell": 2, "k_points": "2×3", "energy_of_the_equation_per_molecule_eV": {"rev-vdW-DF2": -4.8, "r²SCAN+rVV10": -5.31, "optB88-vdW": -5.6, "BEEF-vdW": -4.06}, "energy_per_area_in_rev-vdW-DF2_eV_per_nm²": -14.0, "change_of_work_function_eV": {"rev-vdW-DF2": -1.81, "r²SCAN+rVV10": -1.81, "optB88-vdW": -1.8, "BEEF-vdW": -1.75}, "tilt_of_each_tail_degrees": [57, 59], "thickness_Å": 13.1, "gauche_bonds_within_the_cell's_tails": 0, "each_molecule's_bonds_to_the_face_Å": ["O–Ga 1.95, O–Ga 2.02, O–Ga 2.04, O–Ga 2.21", "O–Ga 1.98, O–Ga 2.00, O–Ga 2.01"], "packings_relaxed_with_the_potential": 480, "DFT's_other_packings_above_it_eV_per_molecule": [0.03, 0.15], "notes_on_the_results": {"doubts": ["Protons moved as it relaxed. In each cell the molecules have given 4 to the face, where by the equation they give 2. The values are of the relaxed structure.", "One of the face's Ga has moved by 1.3 Å under the layer, and the values include that change of the face."]}}, {"molecules_per_nm²": 1.46, "area_per_molecule_Å²": 68.7, "molecules_in_the_cell": 1, "k_points": "2×3", "energy_of_the_equation_per_molecule_eV": {"rev-vdW-DF2": -5.22, "r²SCAN+rVV10": -5.93, "optB88-vdW": -5.98, "BEEF-vdW": -4.36}, "energy_per_area_in_rev-vdW-DF2_eV_per_nm²": -7.6, "change_of_work_function_eV": {"rev-vdW-DF2": -2.07, "r²SCAN+rVV10": -2.12, "optB88-vdW": -2.07, "BEEF-vdW": -2.05}, "tilt_of_each_tail_degrees": [75], "thickness_Å": 6.8, "gauche_bonds_within_the_cell's_tails": 0, "each_molecule's_bonds_to_the_face_Å": ["O–Ga 1.96, O–Ga 2.02, O–Ga 2.03, O–Ga 2.13"], "packings_relaxed_with_the_potential": 240, "DFT's_other_packings_above_it_eV_per_molecule": [0.08], "notes_on_the_results": {"doubts": ["Protons moved as it relaxed. In each cell the molecules have given 2 to the face, where by the equation they give 1. The values are of the relaxed structure.", "One of the face's Ga has moved by 1.3 Å under the layer, and the values include that change of the face."]}}], "between_the_densities": {"molecules_per_nm²_with_the_lowest_energy_per_molecule": {"rev-vdW-DF2": 1.46, "r²SCAN+rVV10": 1.46, "optB88-vdW": 1.46, "BEEF-vdW": 1.46}, "one_density_is_within_0.05_eV_of_the_lowest_in_every_method": true, "energy_of_each_added_molecule_eV": {"from 1.46 to 2.91 per nm²": {"rev-vdW-DF2": -4.4, "r²SCAN+rVV10": -4.7, "optB88-vdW": -5.2, "BEEF-vdW": -3.7}, "from 2.91 to 4.37 per nm²": {"rev-vdW-DF2": -3.2, "r²SCAN+rVV10": -3.4, "optB88-vdW": -3.9, "BEEF-vdW": -2.3}}, "note": "An added molecule's energy is a small difference between two layers, which magnifies their errors several times."}, "structure_of_one_layer": {"molecules_per_nm²": 4.37, "cell_Å": [[2.884, 11.854, 0.0], [-5.797, 0.0, 0.0], [0.0, 0.0, 54.0]], "atoms_Å": ["Ga -2.88 7.38 1.37 held", "Ga -0.05 4.48 1.37 held", "Ga 1.46 10.06 1.40 held", "Ga -4.38 1.80 1.40 held", "O -1.26 7.88 1.00 held", "O -1.66 3.98 1.00 held", "O 1.37 8.22 1.04 held", "O -4.30 3.64 1.04 held", "O -4.34 0.07 1.01 held", "O 1.42 11.79 1.01 held", "Ga -1.46 0.98 2.49 held", "Ga -1.47 10.88 2.49 held", "Ga -2.79 4.06 2.47 held", "Ga -0.13 7.80 2.47 held", "O 0.07 2.01 2.72 held", "O -2.99 9.85 2.72 held", "O -2.98 2.07 2.68 held", "O 0.05 9.79 2.68 held", "O 0.10 5.85 2.57 held", "O -3.03 6.01 2.57 held", "Ga -2.93 6.94 4.22", "Ga 0.00 4.92 4.19", "Ga 1.56 9.95 4.30", "Ga -4.45 1.89 4.25", "O -1.29 7.77 4.12", "O -1.63 4.09 4.10", "O 1.31 7.97 4.18", "O -4.23 3.89 4.14", "O -1.43 11.82 4.15", "O -1.49 0.02 4.13", "Ga -1.45 1.07 5.65", "Ga -1.44 10.83 5.73", "Ga -2.82 4.05 5.62", "Ga -0.15 7.83 5.68", "O 0.14 1.98 5.74", "O -3.02 2.09 5.67", "O 0.12 9.76 5.72", "O 0.08 5.91 5.74", "O -2.98 5.97 5.78", "Ga -2.89 6.93 7.39", "Ga 0.01 4.86 7.26", "Ga 1.60 9.98 7.40", "Ga -4.46 1.84 7.28", "O -1.29 7.81 7.26", "O -1.59 3.98 7.17", "O -1.24 11.84 7.26", "Ga -2.75 3.88 8.63", "Ga -3.04 0.88 10.18", "Ga -2.09 6.10 10.58", "Ga -0.13 7.97 8.84", "O -4.22 3.85 7.24", "O 0.06 5.90 8.81", "O -3.02 5.77 8.88", "O 1.39 8.01 7.44", "O -3.04 9.92 5.84", "O -1.60 0.07 7.23", "O -3.19 2.07 8.79", "O -0.14 2.06 8.60", "O 0.08 9.88 8.68", "O -1.69 7.88 10.06", "O -0.16 2.59 11.16", "P -1.54 3.03 11.58", "O -2.11 4.10 10.51", "O -2.63 1.90 11.68", "C -1.61 3.78 13.22", "C -2.99 3.74 13.89", "C -3.04 4.62 15.13", "C -4.37 4.54 15.87", "C -4.41 5.41 17.13", "C -5.72 5.28 17.92", "C -5.74 6.11 19.20", "C -7.03 5.95 20.00", "C -7.06 6.79 21.28", "C -8.34 6.62 22.09", "C -8.37 7.46 23.37", "C -9.66 7.29 24.17", "C -9.69 8.13 25.45", "C -10.97 7.96 26.26", "C -10.99 8.79 27.54", "C -12.27 8.62 28.36", "C -12.27 9.44 29.65", "C -13.55 9.26 30.48", "H -0.03 2.21 9.61", "H -0.85 3.24 13.83", "H -1.24 4.81 13.13", "H -3.24 2.69 14.15", "H -3.76 4.07 13.17", "H -2.83 5.67 14.85", "H -2.22 4.32 15.83", "H -4.58 3.49 16.15", "H -5.19 4.84 15.19", "H -4.25 6.47 16.86", "H -3.56 5.13 17.79", "H -5.89 4.21 18.17", "H -6.57 5.57 17.27", "H -5.60 7.18 18.94", "H -4.88 5.84 19.83", "H -7.17 4.88 20.26", "H -7.90 6.23 19.37", "H -6.92 7.86 21.02", "H -6.19 6.52 21.91", "H -8.48 5.55 22.35", "H -9.21 6.89 21.46", "H -7.50 7.19 24.00", "H -8.23 8.53 23.11", "H -9.80 6.22 24.43", "H -10.52 7.56 23.54", "H -8.82 7.86 26.08", "H -9.55 9.20 25.19", "H -11.12 6.89 26.50", "H -11.84 8.24 25.63", "H -10.12 8.52 28.16", "H -10.86 9.86 27.29", "H -12.41 7.55 28.61", "H -13.14 8.91 27.75", "H -11.39 9.17 30.26", "H -12.15 10.51 29.40", "H -13.67 8.20 30.77", "H -14.44 9.55 29.90", "H -13.53 9.86 31.40", "O -2.99 10.03 9.02", "P -3.05 11.02 10.21", "O -1.68 11.74 10.37", "O -4.24 11.98 10.02", "C -3.32 10.27 11.82", "C -3.19 11.32 12.95", "C -4.38 11.26 13.92", "C -4.30 12.24 15.10", "C -5.55 12.17 15.98", "C -5.52 13.09 17.20", "C -6.79 12.99 18.04", "C -6.79 13.87 19.29", "C -8.06 13.73 20.12", "C -8.07 14.58 21.39", "C -9.35 14.43 22.21", "C -9.37 15.27 23.49", "C -10.65 15.12 24.31", "C -10.67 15.95 25.59", "C -11.96 15.79 26.40", "C -11.98 16.63 27.68", "C -13.28 16.46 28.48", "C -13.29 17.28 29.77", "H -0.81 1.35 8.47", "H -4.34 9.85 11.77", "H -2.63 9.42 11.95", "H -3.13 12.34 12.54", "H -2.25 11.16 13.50", "H -4.47 10.24 14.33", "H -5.31 11.46 13.36", "H -4.16 13.26 14.72", "H -3.40 12.01 15.71", "H -5.69 11.13 16.32", "H -6.43 12.41 15.36", "H -5.37 14.14 16.87", "H -4.64 12.85 17.83", "H -6.94 11.94 18.34", "H -7.66 13.25 17.41", "H -6.64 14.93 19.01", "H -5.91 13.60 19.92", "H -8.21 12.67 20.40", "H -8.94 14.01 19.50", "H -7.93 15.65 21.13", "H -7.20 14.31 22.02", "H -10.22 14.71 21.59", "H -9.49 13.37 22.48", "H -9.22 16.34 23.23", "H -8.50 14.99 24.12", "H -11.52 15.39 23.68", "H -10.79 14.05 24.57", "H -10.52 17.02 25.33", "H -9.80 15.67 26.22", "H -12.82 16.07 25.76", "H -12.10 14.72 26.65", "H -11.84 17.70 27.43", "H -11.12 16.35 28.31", "H -14.14 16.76 27.84", "H -13.43 15.39 28.71", "H -13.15 18.35 29.57", "H -12.48 16.96 30.45", "H -14.24 17.16 30.32", "O -4.82 7.91 10.48", "P -4.93 6.91 11.65", "O -6.18 5.99 11.53", "O -3.59 6.12 11.75", "C -5.07 7.61 13.31", "C -6.42 8.21 13.73", "C -6.53 8.26 15.26", "C -7.82 8.88 15.78", "C -7.90 8.88 17.31", "C -9.15 9.55 17.86", "C -9.21 9.55 19.39", "C -10.46 10.25 19.95", "C -10.52 10.25 21.48", "C -11.76 10.95 22.03", "C -11.82 10.94 23.56", "C -13.06 11.63 24.12", "C -13.13 11.61 25.65", "C -14.36 12.30 26.23", "C -14.41 12.27 27.75", "C -15.65 12.95 28.34", "C -15.68 12.94 29.87", "C -16.93 13.61 30.44", "H -0.73 10.36 8.38", "H -4.86 6.73 13.94", "H -4.24 8.31 13.48", "H -7.25 7.59 13.32", "H -6.54 9.22 13.30", "H -5.67 8.81 15.67", "H -6.44 7.22 15.65", "H -8.69 8.33 15.37", "H -7.91 9.92 15.41", "H -7.00 9.40 17.71", "H -7.84 7.84 17.68", "H -10.05 9.03 17.46", "H -9.21 10.59 17.49", "H -8.31 10.05 19.79", "H -9.18 8.51 19.76", "H -11.36 9.75 19.55", "H -10.49 11.29 19.58", "H -9.61 10.73 21.88", "H -10.50 9.20 21.84", "H -12.67 10.47 21.62", "H -11.78 12.00 21.67", "H -11.80 9.89 23.92", "H -10.91 11.42 23.97", "H -13.97 11.15 23.71", "H -13.08 12.68 23.77", "H -13.10 10.56 26.00", "H -12.21 12.09 26.06", "H -15.27 11.82 25.82", "H -14.39 13.35 25.88", "H -14.37 11.22 28.10", "H -13.50 12.76 28.16", "H -16.56 12.45 27.95", "H -15.70 14.00 27.98", "H -15.63 11.89 30.22", "H -14.78 13.43 30.26", "H -17.85 13.11 30.10", "H -16.99 14.67 30.12", "H -16.93 13.60 31.54", "H -2.42 8.47 9.74", "H 0.98 5.78 9.16", "H 0.23 11.93 7.36"]}, "run_times": ["rev-vdW-DF2 relaxation of a molecule in VASP, with the learned potential PET-MAD-S choosing the steps, 3 runs (61 atoms): 573 to 789 s each on 32 vCPUs (AMD EPYC).", "single points of a molecule in VASP, in rev-vdW-DF2, optB88-vdW, BEEF-vdW (61 atoms): 480 s on 32 vCPUs (AMD EPYC).", "single points of a molecule in VASP, in r²SCAN+rVV10 (61 atoms): 666 s on 32 vCPUs (Intel Xeon).", "search over packings with the learned potential PET-MAD-S and D3, 68 runs (86 to 243 atoms): 640 to 3,621 s each on 32 vCPUs (AMD EPYC, Intel Xeon).", "rev-vdW-DF2 relaxation in VASP, with the learned potential PET-MAD-S choosing the steps, 13 runs (60 to 243 atoms): 585 to 7,717 s each on 32 vCPUs (AMD EPYC, Intel Xeon).", "single points in VASP, in rev-vdW-DF2, optB88-vdW, BEEF-vdW, 4 runs (60 to 243 atoms): 1,278 to 2,051 s each on 32 vCPUs (AMD EPYC, Intel Xeon).", "single points in VASP, in r²SCAN+rVV10, 4 runs (60 to 243 atoms): 3,632 to 7,584 s each on 32 vCPUs (AMD EPYC, Intel Xeon).", "single points in VASP, in rev-vdW-DF2, with spin, 3 runs (121 to 243 atoms): 965 to 2,452 s each on 32 vCPUs (AMD EPYC, Intel Xeon).", "search over packings with the learned potential PET-MAD-S and D3, 35 runs (73 to 121 atoms): 227 to 917 s each on 16 vCPUs (AMD EPYC, Intel Xeon)."]}